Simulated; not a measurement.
{"property": "local vibrational modes of a defect", "host": "hafnon, HfSiO₄", "formula": "HfSiO4", "defect": "B on a site of Si paired with Y on a site of Hf", "symbol": "B_Si–Y_Hf", "charge": "0", "space_group_of_the_host": "I4_1/amd", "series": ["Local modes of B on a site of Si paired with another defect, in hafnon, HfSiO₄", "Local modes of B_Si–Y_Hf in hafnon, HfSiO₄, by charge", "Local modes of B_Si–Y_Hf(0) across hosts"], "method": "Every value is calculated by DFT, and not measured, in the plane-wave PAW program VASP 6.6.1, and is in the meta-GGA r²SCAN unless it's under another method's name. The cell has 96 sites, on the lattice of r²SCAN in our DFT code, with one mean-value k-point, a cutoff of 500 eV and the PAW files B_GW, Hf_sv_GW, O_GW_new, Si and Y_sv. Each run began with a rough one in PBEsol. The form and spin that it starts from were the lowest at this charge in HSE06, in a search of many sites, shapes and spins in our DFT code, on an earlier build, in which this charge is stable for some Fermi levels. That leaves out states whose carrier spreads into the host's bands. Such a search misses a lower form in about 4% of cases. r²SCAN relaxed that start, and moved the light atom (B#1) by ±0.02 Å along three axes. The other force constants began as the perfect supercell's in r²SCAN, with guessed springs for new bonds. Those that a local mode needs were then calculated, by further moves along it, until at least 95% of it lay along calculated moves. That analysis is by our own code. To compare methods, the screened hybrid HSE06 and the GGAs PBEsol and RPBE were each set to relax the defect in that cell, and to move it there along the highest of those modes, up to three (only the highest of a degenerate set), allowing for a small change in their shape. All keep that one lattice. Each method's own would change its values. There is no dispersion term, spin–orbit coupling, temperature or zero-point expansion of the lattice.", "lab_check": "For modes of heavier atoms, r²SCAN passed a check against 45 measured lines in semiconductors, with none in an oxide. It found no mode for one. Its harmonic values of the rest were 2.0% off on average and 9% at worst, and its changes between defects in one host were 8% off, with the right sign in 269 of the 270 that were over 3%. HSE06 was about 2% off, and PBEsol and RPBE 3 to 4% too low. Over both H and heavier atoms, 45 isotope shifts were 4.6% off. Most of the measured lines were read in abstracts, reviews and tables, and no mode in a gap of the host's bands was among them.", "known_error": "In 95 defects in oxides, nitrides and other crystals with wide gaps, a cell of about twice this size changed local modes by 0.5% on average and 2.6% at most, but for one that relaxed otherwise. A 2×2×2 k-mesh changed those of about 120 defects by 0.2% on average and 3% at most. Harder PAW files at 950 eV changed 115 defects' modes by 0.5% on average and 7% at most. Moving every atom changed three defects' by at most 0.2%. A mode near a band's edge can count as local in one cell and not in another, and one can be missed if it's weakly localised, above all in a gap, or if it lies mostly on a displaced neighbour. Under 1,000 cm⁻¹ HSE06's values, which come from its forces, are now and then rough. ", "definitions": "A local mode here lies outside the perfect crystal's phonon bands (over 1% above their top, or in a gap and 2.5% clear of them), and has at least 30% of its kinetic energy on the light atoms and their neighbours. The defect's other atoms may have modes of their own, which are given apart, and only where they were calculated and lie over 2% above the bands. The point group is that of the atoms within about 3 Å of the defect, to 0.05 Å. Modes that it makes degenerate are given as one, at their mean, since the cell's shape and its k-points can split them, and can lower the point group too. Wavenumbers are harmonic unless they're called anharmonic, and are for each element's commonest isotope. Whether a mode shows in infrared absorption or Raman scattering isn't calculated. A light atom's force constants and own wavenumbers are with every other atom held, along its three principal axes, and aren't lines of a spectrum. Its quartiles are those of the wavenumbers among which its kinetic energy along that axis is shared once all atoms move. Inside the host's bands these are rough, since they rest mostly on the perfect crystal's force constants, and are no sharp lines. A small v is a vacancy.", "structure_in_r²SCAN": {"shape": "One B lies 0.37 Å from a 4-fold site of Si, with 4 O at 1.38 to 1.54 Å. One Y lies on an 8-fold site of Hf, with 8 O at 2.18 to 2.62 Å. Those two atoms are 3.79 Å apart. Of the host's other atoms, these have drawn together: O–O from 2.43 to 1.53 Å.", "point_group": "Cs", "atoms_Å": {"B#1": "0.000 0.000 0.000", "O#2": "-0.029 1.148 0.761", "O#3": "-0.029 -1.148 0.761", "O#4": "0.790 -0.001 -1.301", "O#5": "-0.742 0.000 -1.353", "Y#6": "-3.312 -0.001 -1.839"}, "largest_force_left_eV/Å": 0.008}, "electrons_in_r²SCAN": {"net_spin_μB": 0, "least_gap_within_one_spin_at_the_k_point_eV": 2.94, "energies_of_other_net_spins_above_it_unrelaxed_eV": {"2 μB": 2.08}}, "top_of_the_host's_phonon_bands_in_r²SCAN": "1117 cm⁻¹, from the force constants of a perfect cell of 180 sites. Those lack the long-range field of the longest longitudinal optical waves, which may lie higher, or in a gap. Without that field a gap among the optical bands can also close, and a mode in it then isn't listed.", "local_modes": [{"r²SCAN_wavenumber_cm⁻¹": 1220, "degeneracy": 1, "lies": "9% above the host's phonon bands", "shares_of_its_kinetic_energy": {"B#1": 0.62, "O#3": 0.16, "O#2": 0.15}, "moves_for_a_longest_of_1": {"B#1": "0.00 1.00 0.00", "O#2": "0.01 -0.37 -0.18", "O#3": "-0.01 -0.37 0.18"}, "changes_of_bonds_with_those_moves": {"B#1–O#2": -1.24, "B#1–O#3": 1.25}, "direction_of_B#1's_move": "90° from the c axis", "isotopes_in_r²SCAN": [{"change": "¹⁰B in place of ¹¹B at B#1", "wavenumber_cm⁻¹": 1258, "shift_cm⁻¹": 37.8}], "by_method_cm⁻¹": {"r²SCAN": 1220, "HSE06": 1233, "PBEsol": 1204, "RPBE": 1210}, "methods'_range_as_%_of_their_mean": 2.4}, {"r²SCAN_wavenumber_cm⁻¹": 1154, "degeneracy": 1, "lies": "3% above the host's phonon bands, but so near them that the longest longitudinal optical waves, which the cell lacks, may reach it", "shares_of_its_kinetic_energy": {"B#1": 0.44, "O#2": 0.13, "O#3": 0.13}, "moves_for_a_longest_of_1": {"B#1": "-0.06 0.00 1.00", "O#2": "0.01 -0.36 -0.27", "O#3": "0.01 0.36 -0.26", "O#4": "0.15 0.00 -0.08", "O#5": "-0.13 0.00 -0.06"}, "changes_of_bonds_with_those_moves": {"B#1–O#2": -1.0, "B#1–O#3": -1.0, "B#1–O#4": 1.03, "B#1–O#5": 0.97}, "direction_of_B#1's_move": "3° from the c axis", "isotopes_in_r²SCAN": [{"change": "¹⁰B in place of ¹¹B at B#1", "wavenumber_cm⁻¹": 1181, "shift_cm⁻¹": 27.4}], "by_method_cm⁻¹": {"r²SCAN": 1154, "HSE06": 1181, "PBEsol": 1146, "RPBE": 1155}, "methods'_range_as_%_of_their_mean": 2.9}, {"r²SCAN_wavenumber_cm⁻¹": 791, "degeneracy": 1, "lies": "in the gap between the host's phonon bands, from 681 to 877 cm⁻¹", "shares_of_its_kinetic_energy": {"O#5": 0.27, "O#4": 0.24, "B#1": 0.23, "O#2": 0.11, "O#3": 0.11}, "moves_for_a_longest_of_1": {"B#1": "-0.07 0.00 1.00", "O#2": "0.01 0.57 -0.01", "O#3": "0.01 -0.57 -0.01", "O#4": "-0.82 0.00 -0.23", "O#5": "0.89 0.00 -0.14"}, "changes_of_bonds_with_those_moves": {"B#1–O#4": 0.66, "B#1–O#5": 0.54}, "direction_of_B#1's_move": "4° from the c axis", "isotopes_in_r²SCAN": [{"change": "¹⁰B in place of ¹¹B at B#1", "wavenumber_cm⁻¹": 799, "shift_cm⁻¹": 7.9}], "by_method_cm⁻¹": {"r²SCAN": 791, "HSE06": 841, "PBEsol": 759, "RPBE": 740}, "methods'_range_as_%_of_their_mean": 12.9}], "light_atoms_in_r²SCAN": [{"atom": "B#1", "neighbours_Å": {"O#2": 1.378, "O#3": 1.378, "O#4": 1.522, "O#5": 1.543}, "principal_axes": [{"axis": "0.00 1.00 0.00", "force_constant_eV/Å²": 42.4, "own_wavenumber_cm⁻¹": 1023, "quartiles_cm⁻¹": [550, 1220, 1220]}, {"axis": "0.06 0.00 -1.00", "force_constant_eV/Å²": 39.1, "own_wavenumber_cm⁻¹": 983, "quartiles_cm⁻¹": [790, 1050, 1150]}, {"axis": "1.00 0.00 0.06", "force_constant_eV/Å²": 11.4, "own_wavenumber_cm⁻¹": 531, "quartiles_cm⁻¹": [410, 630, 640]}]}], "bonds_by_method_Å": {"mean from B#1 to O#2 and O#3": {"r²SCAN": 1.378, "HSE06": 1.378, "PBEsol": 1.384, "RPBE": 1.384}}, "host_crystal": {"primitive_cell_Å": ["3.2906 3.2906 2.9854", "-3.2906 -3.2906 2.9854", "3.2906 -3.2906 -2.9854"], "supercell_matrices": {"96 sites": [[-2, 0, 0], [0, 0, -2], [-2, -2, -2]]}}, "run_times": ["r²SCAN relaxation, force constants and local modes, in VASP, in the small cell (96 atoms): 6,576 s on 16 vCPUs (AMD EPYC).", "HSE06 relaxation and displacements, in VASP, in the small cell (96 atoms): 4,252 s on 32 vCPUs (AMD EPYC).", "PBEsol relaxation and displacements, in VASP, in the small cell (96 atoms): 1,075 s on 16 vCPUs (AMD EPYC).", "RPBE relaxation and displacements, in VASP, in the small cell (96 atoms): 948 s on 16 vCPUs (AMD EPYC).", "r²SCAN single point at another spin, in VASP, in the small cell (96 atoms): 281 s on 16 vCPUs (AMD EPYC)."]}